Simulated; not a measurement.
{"material": "Pm-3m ScPt(110) on Pm-3m Ca₃PN(110)", "family": "metals on semiconductors and insulators", "design": {"substrate": "Ca3PN", "film": "ScPt", "fit": 1}, "method": "One abrupt interface between two stoichiometric slabs in vacuum, at 0 K, with the film strained to the substrate. Indices are on the axes of each space group's standard setting. Each crystal was relaxed beforehand in r²SCAN+rVV10 in VASP. The learned potential PET-MAD ranked its faces and endings, and with D3 chose the arrangement, and but for magnetic metals and some other magnets set the film's thinning and inner displacements and each slab's far face, which DFT holds as they are. r²SCAN+rVV10 in our DFT code (PAW, 480 eV, dipole correction) relaxed up to 6 Å on each side of the interface, and the same atoms of each slab alone, for up to three pairs of endings. The values are those of the pair with the highest work of separation less the cost of its two cuts, which is the potential's less what the bare slabs gain in DFT. Band edges are those of the unstrained bulk crystals in HSE06, plus any spin–orbit shift from r²SCAN in VASP, lined up by the atoms' potentials in each slab's middle, and followed to the interface along any field there.", "check_against_measurements": {"summary": "The barriers were compared with published measurements on 249 pairs, whatever face was measured and with a pair's two barriers related by its measured gap, and were 0.45 eV off for electrons and 0.53 for holes (root mean square), with the largest misses on wide gaps. Their differences between two substrates under one metal beat predicting none, though for electrons only narrowly without the gaps of over 5 eV, but those between two metals on one substrate didn't: they were 0.44 eV off against 0.38, though 70% of those measured at 0.2 eV or more had the right sign. The works were compared with those of 62 pairs, mostly from liquid drops on ceramics or glass and then raised by 28% (the median by which the solid metals' calculated surface energies exceed their liquids' measured surface tensions), and were 0.76 J/m² too high on average, most of all on nitrides, SiC and diamond, and their differences were worse than predicting none (1.04 against 0.54 J/m²). The dipole is unchecked. Where two metals' barriers were calculated to differ by 0.65 eV or more, the measured difference was typically a third of that, so a ranking of metals is the calculation's, and may not hold in real contacts. The 25 electron barriers that were calculated at 0.6 eV or less, with 1.5 eV or more for holes, were 0.5 eV too low on average. About a fifth of the library was added after this comparison: most of its magnets, ordered alloys and semimetals, every crystal of over 24 atoms, and those with Pr, Nd or a noble gas. Eleven electron barriers with those metals, seven of them Cr's, were then 0.77 eV off, or 0.43 without Cr on BN, which was 2.2 eV too low. Three more were stopped unfinished.", "properties": {"electron barrier": {"bar": "missed, with an error in a change of substrate of 0.63 eV, against a bar of 0.40 and 1.31 for predicting no change", "least_change_taken_as_resolved": "0.65 eV"}, "hole barrier": {"bar": "missed, with an error in a change of substrate of 0.80 eV, against a bar of 0.40 and 1.71 for predicting no change", "least_change_taken_as_resolved": "0.8 eV"}}, "failed": {"a barrier's change between two metals on one substrate": "an error of 0.44 eV, against a bar of 0.40 and 0.38 for predicting no change", "work of separation": "an error in a change of 1.04 J/m², against a bar of 0.45 and 0.54 for predicting no change"}}, "known_limit": "Against measurements of liquid metals on crystals with a gap, this method's works of separation did worse than predicting no change. They are those of ideal, clean faces, and can be many times the measured ones, above all on diamond, SiC and nitrides.", "warnings": ["Nothing tests how far the two crystals would react in time, or whether this interface could be grown. Other faces, endings or oxygen contents can give very different values."], "caution": "Some of these results are doubtful; see the notes after them.", "substrate": {"formula": "Ca3PN", "space_group": "Pm-3m", "lattice_lengths_A": [4.697, 4.697, 4.697], "face": "(110)", "cells_in_the_ending": 1, "outer_planes_before_relaxing": "Ca, CaPN at 1.7 Å (the cut goes through a plane of Ca₂, and leaves it partly filled, with Ca)", "on_the_relaxed_bare_face": "each element's outermost atom lies at a depth of 0.0 Å for Ca, 1.0 Å for N and 1.3 Å for P", "hse06_gap_eV": 1.62, "r2scan_rvv10_gap_without_spin_orbit_coupling_eV": 1.11, "spin_orbit_coupling_included": false, "bare_ionisation_energy_eV": 2.2, "bare_electron_affinity_eV": 0.58}, "film": {"formula": "ScPt", "space_group": "Pm-3m", "lattice_lengths_A": [3.282, 3.282, 3.282], "face": "(110)", "cells_in_the_ending": 1, "outer_planes_before_relaxing": "ScPt, ScPt at 2.3 Å", "on_the_relaxed_bare_face": "each element's outermost atom lies at a depth of 0.0 Å for Sc and 0.2 Å for Pt", "note": "The lattice lengths are the unstrained crystal's, and the bare levels the strained film's.", "bare_work_function_eV": 3.7}, "fit": "2 cells of ScPt(110) on 1 of Ca₃PN(110), with [1-10] along [001], in 31.2 Å² and 55 atoms; the film is strained by +1.2% and +1.2% in the plane and −1.0% along its normal", "values": {"electron_barrier_eV": 0.69, "hole_barrier_eV": 0.92, "work_of_separation_J_per_m2": 1.22, "shortest_distance_across_A": 2.04, "interface_dipole_eV": 2.43}, "standard_errors": {}, "definitions": {"electron_barrier_eV": "The substrate's conduction edge less the Fermi level.", "hole_barrier_eV": "The Fermi level less the substrate's valence edge.", "work_of_separation_J_per_m2": "The energy to part the interface into two relaxed slabs, with the film still strained.", "shortest_distance_across_A": "The shortest distance between an atom of the substrate and one of the film.", "interface_dipole_eV": "How far joining raises the film's levels against the substrate's, from where a common vacuum level puts them."}, "search": ["the learned potential PET-MAD, with D3's dispersion, relaxed 32 placings, and has a work of separation of 1.29 J/m² for this one", "Ca₃PN ends, before relaxing and in one cell of its face, in Ca, CaPN at 1.7 Å (the cut goes through a plane of Ca₂, and leaves it partly filled, with Ca)", "ScPt ends, before relaxing and in one cell of its face, in ScPt, ScPt at 2.3 Å"], "other_endings": [], "bonding": "shortest distance across 2.04 Å (Sc–N, the film's atom first); contacts within 1.17 times their covalent radii and 0.7 Å of both atoms' shortest: Sc–N 3.2 per nm² at 2.04 Å, Sc–Ca 3.2 per nm² at 3.00 Å, Pt–Ca 6.4 per nm² at 3.05–3.32 Å", "structure": {"cell_A": [[4.697, 0.0, 0.0], [0.0, 6.643, 0.0], [0.0, 0.0, 48.0]], "symbols": "Ca Ca P N Ca Ca Ca P N Ca Ca Ca P N Ca Ca Ca P N Ca Ca Ca P N Ca Ca Ca P N Ca Ca Ca P N Ca Sc Pt Sc Pt Sc Pt Sc Pt Sc Pt Sc Pt Sc Pt Sc Pt Sc Pt Sc Pt", "substrate_atoms": 35, "positions_from_the_learned_potential_A": [[2.34, 5.43, 7.16], [4.69, 3.08, 8.2], [4.69, 6.52, 8.51], [2.34, 3.47, 8.22], [2.35, 1.42, 9.69], [2.35, 4.7, 10.19], [4.7, 0.04, 11.59], [4.69, 3.27, 11.65], [2.35, 6.62, 11.58], [2.35, 4.98, 13.23], [2.35, 1.66, 13.23], [0.0, 3.32, 14.89], [0.0, 0.0, 14.89], [2.35, 3.32, 14.89], [2.35, 1.66, 16.56], [2.35, 4.98, 16.56], [0.0, 0.0, 18.22], [0.0, 3.32, 18.22], [2.35, 0.0, 18.22], [2.35, 4.98, 19.88], [2.35, 1.66, 19.88], [0.0, 3.32, 21.54], [0.0, 0.0, 21.54], [2.35, 3.32, 21.54], [2.35, 1.66, 23.2], [2.35, 4.98, 23.2], [0.01, 0.01, 24.8], [4.69, 3.35, 24.83], [2.35, 6.63, 24.87], [2.4, 4.91, 26.45], [2.34, 1.6, 26.52], [0.02, 3.01, 28.97], [4.66, 0.13, 27.71], [2.37, 3.72, 29.13], [2.24, 6.04, 29.31], [2.51, 0.38, 40.84], [0.15, 2.03, 40.6], [0.16, 0.37, 38.53], [2.51, 2.03, 38.57], [2.52, 0.37, 36.27], [0.17, 2.03, 36.27], [0.15, 0.35, 34.08], [2.47, 2.13, 34.07], [2.51, 0.39, 32.09], [0.13, 1.96, 31.87], [2.51, 3.7, 40.84], [0.15, 5.36, 40.6], [0.16, 3.69, 38.53], [2.51, 5.35, 38.57], [2.52, 3.69, 36.27], [0.17, 5.35, 36.27], [0.13, 3.7, 33.85], [2.47, 5.23, 34.04], [2.42, 3.58, 31.19], [0.14, 5.45, 31.83]], "relaxed_positions_A": [[2.34, 5.43, 7.16], [4.69, 3.08, 8.2], [4.69, 6.52, 8.51], [2.34, 3.47, 8.22], [2.35, 1.42, 9.69], [2.35, 4.7, 10.19], [4.7, 0.04, 11.59], [4.69, 3.27, 11.65], [2.35, 6.62, 11.58], [2.35, 4.98, 13.23], [2.35, 1.66, 13.23], [0.0, 3.32, 14.89], [0.0, 0.0, 14.89], [2.35, 3.32, 14.89], [2.35, 1.66, 16.56], [2.35, 4.98, 16.56], [0.0, 0.0, 18.22], [0.0, 3.32, 18.22], [2.35, 0.0, 18.22], [2.35, 4.98, 19.88], [2.35, 1.66, 19.88], [0.0, 3.32, 21.54], [0.0, 0.0, 21.54], [2.35, 3.32, 21.54], [2.35, 1.66, 23.2], [2.35, 4.98, 23.2], [0.0, 0.01, 24.82], [4.7, 3.34, 24.82], [2.35, 6.63, 24.88], [2.4, 4.91, 26.44], [2.34, 1.58, 26.54], [0.02, 2.97, 29.07], [4.65, 0.13, 27.74], [2.37, 3.7, 29.26], [2.22, 6.02, 29.34], [2.51, 0.38, 40.89], [0.16, 2.04, 40.66], [0.17, 0.38, 38.59], [2.51, 2.04, 38.63], [2.52, 0.38, 36.32], [0.17, 2.04, 36.32], [0.15, 0.36, 34.15], [2.47, 2.13, 34.13], [2.51, 0.41, 32.15], [0.13, 1.94, 31.94], [2.51, 3.71, 40.89], [0.16, 5.36, 40.66], [0.17, 3.7, 38.59], [2.51, 5.36, 38.63], [2.52, 3.7, 36.32], [0.17, 5.36, 36.32], [0.13, 3.72, 33.91], [2.48, 5.26, 34.11], [2.42, 3.59, 31.29], [0.15, 5.49, 31.89]], "largest_force_eV_per_A": 0.048}, "notes_on_the_results": {"warnings": ["The slab of Ca₃PN carries a field, by which its levels are put 0.22 eV lower at the interface than in its middle. The values are less sure for that.", "Alone, the slab of Ca₃PN has states deep in its gap, as a face that isn't fully reconstructed does. Its bare levels, the dipole and the work may therefore be far from a real surface's, and so may the line-up where the crystals hardly bond."]}, "run_times": ["structure search with the learned potential PET-MAD and D3 (55 atoms): 163 s on 16 vCPUs (AMD EPYC).", "r²SCAN+rVV10 potentials and edges of a bulk crystal in our DFT code (5 atoms): 4 s on 16 vCPUs (AMD EPYC).", "HSE06 band edges of a bulk crystal in our DFT code (5 atoms): 7 s on 16 vCPUs (AMD EPYC).", "r²SCAN+rVV10 relaxation of a slab in our DFT code, 3 runs (20 to 55 atoms): 19 to 178 s each on 16 vCPUs (AMD EPYC).", "r²SCAN+rVV10 single point of a slab in our DFT code, 3 runs (20 to 55 atoms): 25 to 207 s each on 16 vCPUs (AMD EPYC, Intel Xeon)."]}